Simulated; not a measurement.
{"property": "nucleation of a metal on a surface: a small cluster, flat against heaped", "metal": "Ir", "atoms": 5, "substrate": "TiN(111), with a full layer of O in the places of the next N, and H on one O in three", "series": ["Ir clusters on TiN(111), with a full layer of O in the places of the next N, and H on one O in three, by the number of atoms", "Clusters of 5 atoms on TiN(111), with a full layer of O in the places of the next N, and H on one O in three, by the metal", "Clusters of 5 Ir atoms, by the substrate"], "slab": "The slab was cut from the bulk crystal, with 7 atomic layers, of which 4 are Ti. The lowest 3 are held at the bulk's places. A held layer of O covers its back. Its cell has 112 atoms. The full, ordered layer is an idealised ending.", "method": "Plane-wave PAW DFT, with a dipole correction, a 3×3 k-mesh and 0.15 eV of Gaussian smearing, from which the energies are extrapolated to none. r²SCAN+rVV10 (cutoff 570 eV) chose the structures. RPBE (510 eV) and PBEsol (510 eV) relaxed those again wherever they give a value, with no wider search. All are on r²SCAN+rVV10's lattice. In the DFT code each final energy had a search for lower electronic states with collinear spins, which doesn't try every magnetic order. There is no spin–orbit, zero-point or thermal term, and no vibrations were calculated. The free atom is in each method's lowest state, which needn't be the real atom's.", "search": "The learned potentials PET-MAD-S v1.6.0 and PET-OMat-S v1.0.0 (with D3) and a third one relaxed 486 random, grown and altered starts, and any that split or came within 4.3 Å of its periodic image was dropped. r²SCAN+rVV10 at 450 eV on a 2×2 k-mesh shifted off Γ began to relax 20 of their low structures, and went on with 6, of which 2 had the full settings. A potential also chose some of the relaxations' steps, but every structure here ends on DFT's own forces (at most 0.06 eV/Å, or 0.08 in the other relaxed methods).", "definitions": "A cluster is heaped if an atom sits on top of others, or stands over 1.2 Å above one and clearly further from the slab, so an upright one counts. Any other is called flat, and can be tilted, puckered or even three-dimensional. Either may be a saddle. One under which a bond of the slab has parted counts apart, as reacted. Reactions, alloying and defects weren't searched for. But for their difference, the energies are of the lower of flat and heaped, and a positive binding is a gain.", "known_errors": "This method missed our own marks against measurements. In r²SCAN+rVV10, dimers' binding on metals had a median error of 47% (0.09 eV; always guessing the measured median gives 34%), too strong in 6 of 14, with the right sign in 10 of 11 changes over 0.1 eV. Lone atoms' binding, nearly all on metals, had a median error of 26% (0.53 eV; always guessing the measured median gives 15%), too strong in 21 of 26, with the right sign in 48 of 62 changes over 0.1 eV. Whether the flat cluster of six is the lower gave the observed wetting in 50 of 59 pairs, and wrongly said 'wets' in 9 and 'does not wet' in 0, while guessing that metals alone are wetted gets 50. No nitride, silica or passivated face was among these. A search of twice the effort from another seed, on 25 random pairs of this sort, ended over 0.1 eV lower for 8 of 129 structures and as much higher for 1 (by at most 1.2 eV, or 11% of that one's binding against free atoms). It found 6 forms that the first hadn't, and missed 3. With a denser mesh (and a metal one layer thicker) or a wider sheet, the binding per atom of 12 clusters of four against free atoms moved by at most 0.09 eV (2%). Heaped less flat moved by at most 0.11 eV (10% of its mean size), but for one case whose new search missed the lowest heap, by 2.0 eV.", "doubts": ["Some of these results are doubtful; see the notes after them."], "energies_eV": {"binding per atom, against lone adatoms": {"r²SCAN+rVV10": 2.93, "RPBE": 2.94}, "binding of the last atom, against a lone adatom": {"r²SCAN+rVV10": 3.6, "RPBE": 3.26}, "energy per atom over the bulk metal": {"r²SCAN+rVV10": 3.28, "RPBE": 2.84, "PBEsol": 3.35}, "binding per atom, against free atoms": {"r²SCAN+rVV10": 4.3, "RPBE": 3.69, "PBEsol": 5.03}, "binding against two clusters, of 3 and 2 atoms": {"r²SCAN+rVV10": 4.17, "PBEsol": 4.78}}, "agreement_on_the_sign": {"binding per atom, against lone adatoms": "all 2 methods agree"}, "forms_not_found": {"flat": "Of the flat structures that r²SCAN+rVV10 followed, 6 became heaped."}, "reacted_over_the_lowest_intact_in_r²SCAN+rVV10_eV": -2.33, "structures_in_r²SCAN+rVV10": {"surface_cell_ang": [[10.35, 0.0], [-5.17, 8.96]], "heaped": {"shape": "three-dimensional", "raised_atoms": 2, "distances_between_neighbours_ang": [2.33, 2.33, 2.34, 2.35, 2.41, 2.46, 3.25], "each_atom's_nearest_in_the_slab_ang": ["H 3.54", "H 3.28", "O 2.06", "O 2.05", "O 2.07"], "heights_over_the_clean_slab's_highest_atom_but_H_ang": [4.0, 3.94, 1.94, 1.9, 1.95], "largest_move_of_a_slab_atom_but_H_ang": 0.13, "bader_charge_e": 0.44, "atoms'_Hirshfeld_moments_muB": [1.1, 1.4, 0.2, 0.1, 0.9], "moment_of_the_cell_muB": 3.8, "work_function_eV": 4.43, "binding_within_the_cluster_lifted_off_and_frozen_eV": 17.81, "binding_of_that_frozen_cluster_to_the_slab_eV": 3.68, "distance_to_its_periodic_image_ang": 6.4, "atoms_from_its_middle_ang": ["Ir 0.85 -0.13 1.25", "Ir -1.14 1.08 1.19", "Ir -1.89 0.16 -0.81", "Ir 0.07 -1.14 -0.85", "Ir 2.11 0.03 -0.79"], "nearest_slab_atoms_ang": ["O 0.07 -1.57 -2.85", "O -2.51 -0.01 -2.76", "O 2.77 0.01 -2.76", "H 0.09 1.44 -1.82", "H 2.67 -2.89 -1.78", "O 0.12 1.54 -2.80", "H -2.46 -2.92 -1.79", "Ti 1.01 -0.04 -3.91", "Ti -1.68 1.51 -3.89"]}, "reacted": {"shape": "three-dimensional", "distances_between_neighbours_ang": [2.33, 2.35, 2.37, 2.43, 2.46, 2.48, 2.65, 2.71, 3.3], "each_atom's_nearest_in_the_slab_ang": ["H 1.60", "H 1.61", "O 2.17, O 2.20", "O 2.02", "H 1.60"], "heights_over_the_clean_slab's_highest_atom_but_H_ang": [3.88, 3.51, 1.51, 1.93, 3.5], "slab_bonds_parted": {"H–O": 3}, "largest_move_of_a_slab_atom_but_H_ang": 0.14, "bader_charge_e": 1.17, "atoms'_Hirshfeld_moments_muB": [0.7, 0.6, 0.4, 0.8, 0.3], "moment_of_the_cell_muB": 2.8, "work_function_eV": 4.86, "distance_to_its_periodic_image_ang": 7.7, "atoms_from_its_middle_ang": ["Ir 1.38 0.42 1.01", "Ir 0.18 -1.58 0.64", "Ir -0.74 -0.76 -1.36", "Ir 0.47 1.30 -0.94", "Ir -1.30 0.62 0.63"], "nearest_slab_atoms_ang": ["H -2.13 1.97 0.46", "H 2.98 0.31 0.97", "H -0.57 -2.83 1.34", "O 0.60 1.66 -2.92", "O 0.56 -1.43 -2.95", "O -2.00 0.09 -2.94", "Ti -1.15 -1.41 -3.99", "O -2.02 -2.91 -3.00"]}}, "lone_adatom": {"binding_against_the_free_atom_eV": {"r²SCAN+rVV10": 1.37, "RPBE": 0.76}, "in_r²SCAN+rVV10": {"each_atom's_nearest_in_the_slab_ang": ["O 1.93"], "heights_over_the_clean_slab's_highest_atom_but_H_ang": [1.84], "largest_move_of_a_slab_atom_but_H_ang": 0.06, "bader_charge_e": -0.02, "atoms'_Hirshfeld_moments_muB": [1.1], "moment_of_the_cell_muB": 1.1, "work_function_eV": 4.24}}, "free_atom's_unpaired_electrons": {"r²SCAN+rVV10": 3.0, "RPBE": 3.0, "PBEsol": 3.0}, "bulk_metal_cohesive_energy_eV": {"r²SCAN+rVV10": 7.58, "RPBE": 6.53, "PBEsol": 8.38}, "clean_slab_in_r²SCAN+rVV10": {"work_function_eV": 3.55}, "other_runs": "Those of the lone adatom, the clean slab and the other references are in this pair's record of two atoms, and each smaller cluster's in its own.", "notes_on_the_results": {"doubts": ["With 4 and 5 Ir a learned potential gave a lower structure that came too near its periodic image, such as an endless chain, so a larger cell may hold a lower and longer shape.", "With 1, 2, 3, 4 and 5 Ir a reacted structure lies lower in r²SCAN+rVV10, so the intact ones that the energies use are only metastable.", "The program questioned the state or energy of the heaped cluster in r²SCAN+rVV10 (unconfirmed_state)."]}, "run_times": ["relaxations with a learned potential, and not DFT, 4 runs (117 atoms): 2 to 24 s each on one shared H100.", "search for a cluster's structures on the learned potential PET-MAD-S v1.6.0 (117 atoms): 1,650 s on 8 vCPUs (AMD EPYC).", "search for a cluster's structures on the learned potential PET-OMat-S v1.0.0 (117 atoms): 725 s on 8 vCPUs (AMD EPYC).", "r²SCAN+rVV10 points of a first look at a cluster (first steps chosen on PET-OMat-S v1.0.0, corrected to them), in the DFT code, 10 runs (117 atoms): 144 to 505 s each on 16 vCPUs (AMD EPYC, AMD EPYC 9755, Intel Xeon).", "r²SCAN+rVV10 points of a first look at a cluster, in the DFT code, 5 runs (117 atoms): 155 to 374 s each on 16 vCPUs (AMD EPYC, Intel Xeon, Intel Xeon 6975P-C).", "r²SCAN+rVV10 points of a first look at a cluster (first steps chosen on PET-MAD-S v1.6.0, corrected to them), in the DFT code, 5 runs (117 atoms): 248 to 448 s each on 16 vCPUs (AMD EPYC, Intel Xeon).", "r²SCAN+rVV10 points that relax a cluster (first steps chosen on PET-OMat-S v1.0.0, corrected to them), in the DFT code, 4 runs (117 atoms): 413 to 1,993 s each on 16 vCPUs (AMD EPYC 9755, Intel Xeon, Intel Xeon 6975P-C).", "r²SCAN+rVV10 points that relax a cluster (first steps chosen on PET-MAD-S v1.6.0, corrected to them), in the DFT code (117 atoms): 194 s on 16 vCPUs (AMD EPYC).", "r²SCAN+rVV10 points that relax a cluster, with the search for lower states (first steps chosen on PET-MAD-S v1.6.0, corrected to them), in the DFT code (117 atoms): 4,677 s on 32 vCPUs (AMD EPYC 9755).", "r²SCAN+rVV10 points that relax a cluster, with the search for lower states (first steps chosen on PET-OMat-S v1.0.0, corrected to them), in the DFT code (117 atoms): 2,202 s on 32 vCPUs (Intel Xeon).", "RPBE points that relax a cluster, with the search for lower states (first steps chosen on PET-MAD-S v1.6.0, corrected to them), in the DFT code (117 atoms): 1,015 s on 32 vCPUs (AMD EPYC 9755).", "PBEsol points that relax a cluster, with the search for lower states (first steps chosen on PET-MAD-S v1.6.0, corrected to them), in the DFT code (117 atoms): 593 s on 32 vCPUs (Intel Xeon).", "r²SCAN+rVV10 single points of a cluster lifted off its slab, with the search for lower states, in the DFT code (5 atoms): 416 s on 8 vCPUs (AMD EPYC 9755)."]}